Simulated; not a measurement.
{"property": "local vibrational modes of a defect", "host": "Hf₀.₅Zr₀.₅O₂ in hafnia's polar orthorhombic form, with Hf and Zr in alternate (001) planes", "formula": "HfZrO4", "defect": "N on a site of O paired with Sc on a site of Hf", "symbol": "N_O–Sc_Hf", "charge": "+2", "space_group_of_the_host": "Pc", "series": ["Local modes of N on a site of O paired with another defect, in Hf₀.₅Zr₀.₅O₂ in hafnia's polar orthorhombic form, with Hf and Zr in alternate (001) planes", "Local modes of N_O–Sc_Hf in Hf₀.₅Zr₀.₅O₂ in hafnia's polar orthorhombic form, with Hf and Zr in alternate (001) planes, by charge", "Local modes of N_O–Sc_Hf(+2) across hosts"], "method": "Every value is calculated by DFT, and not measured, in the plane-wave PAW program VASP 6.6.1, and is in the meta-GGA r²SCAN unless it's under another method's name. The cell has 96 sites, on the lattice of r²SCAN in our DFT code, with one mean-value k-point, a cutoff of 500 eV and the PAW files Hf_sv_GW, N_GW_new, O_GW_new, Sc_sv_GW and Zr_sv_GW. Its charge has a uniform background, and its forces no correction for that. Each run began with a rough one in PBEsol, from neutral atoms, whose mismatch in charge can set off a BRMIX warning there. The form and spin that it starts from were the lowest at this charge in HSE06, in a search of many sites, shapes and spins in our DFT code, on an earlier build, in which this charge is stable for some Fermi levels. That leaves out states whose carrier spreads into the host's bands. Such a search misses a lower form in about 4% of cases. r²SCAN relaxed that start, and moved the light atom (N#1) by ±0.02 Å along three axes. The other force constants began as the perfect supercell's in r²SCAN, with guessed springs for new bonds. Those that a local mode needs were then calculated, by further moves along it, until at least 95% of it lay along calculated moves. That analysis is by our own code. To compare methods, the screened hybrid HSE06 and the GGAs PBEsol and RPBE were each set to relax the defect in that cell, and to move it there along the highest of those modes, up to three (only the highest of a degenerate set), allowing for a small change in their shape. All keep that one lattice. Each method's own would change its values. There is no dispersion term, spin–orbit coupling, temperature or zero-point expansion of the lattice.", "lab_check": "For modes of heavier atoms, r²SCAN passed a check against 45 measured lines in semiconductors, with none in an oxide. It found no mode for one. Its harmonic values of the rest were 2.0% off on average and 9% at worst, and its changes between defects in one host were 8% off, with the right sign in 269 of the 270 that were over 3%. HSE06 was about 2% off, and PBEsol and RPBE 3 to 4% too low. Over both H and heavier atoms, 45 isotope shifts were 4.6% off. Most of the measured lines were read in abstracts, reviews and tables, and no mode in a gap of the host's bands was among them.", "known_error": "In 95 defects in oxides, nitrides and other crystals with wide gaps, a cell of about twice this size changed local modes by 0.5% on average and 2.6% at most, but for one that relaxed otherwise. A 2×2×2 k-mesh changed those of about 120 defects by 0.2% on average and 3% at most. Harder PAW files at 950 eV changed 115 defects' modes by 0.5% on average and 7% at most. Moving every atom changed three defects' by at most 0.2%. A mode near a band's edge can count as local in one cell and not in another, and one can be missed if it's weakly localised, above all in a gap, or if it lies mostly on a displaced neighbour. Under 1,000 cm⁻¹ HSE06's values, which come from its forces, are now and then rough. ", "definitions": "A local mode here lies outside the perfect crystal's phonon bands (over 1% above their top, or in a gap and 2.5% clear of them), and has at least 30% of its kinetic energy on the light atoms and their neighbours. The defect's other atoms may have modes of their own, which are given apart, and only where they were calculated and lie over 2% above the bands. The point group is that of the atoms within about 3 Å of the defect, to 0.05 Å. Modes that it makes degenerate are given as one, at their mean, since the cell's shape and its k-points can split them, and can lower the point group too. Wavenumbers are harmonic unless they're called anharmonic, and are for each element's commonest isotope. Whether a mode shows in infrared absorption or Raman scattering isn't calculated. A light atom's force constants and own wavenumbers are with every other atom held, along its three principal axes, and aren't lines of a spectrum. Its quartiles are those of the wavenumbers among which its kinetic energy along that axis is shared once all atoms move. Inside the host's bands these are rough, since they rest mostly on the perfect crystal's force constants, and are no sharp lines. A small v is a vacancy.", "structure_in_r²SCAN": {"shape": "One N lies between the sites, with 2 O at 1.46 to 1.47 Å, 1 Sc at 2.08 Å and 1 Hf at 2.27 Å. One Sc lies 0.39 Å from a 7-fold site of Hf, with 6 O at 2.01 to 2.25 Å and 1 N at 2.08 Å. A 3-fold site of O is empty, 1.21 Å from the N and 2.41 Å from the Sc. Those two atoms are 2.08 Å apart.", "point_group": "C1", "atoms_Å": {"N#1": "0.000 0.000 0.000", "O#2": "-0.359 0.278 1.389", "O#3": "-1.296 -0.249 -0.641", "Sc#4": "-1.048 1.792 -0.122", "Hf#5": "1.753 -1.443 -0.033"}, "largest_force_left_eV/Å": 0.008}, "electrons_in_r²SCAN": {"net_spin_μB": 0, "least_gap_within_one_spin_at_the_k_point_eV": 3.41, "energies_of_other_net_spins_above_it_unrelaxed_eV": {"2 μB": 3.3}}, "top_of_the_host's_phonon_bands_in_r²SCAN": "784 cm⁻¹, from the force constants of a perfect cell of 144 sites. Those lack the long-range field of the longest longitudinal optical waves, which may lie higher, or in a gap. Without that field a gap among the optical bands can also close, and a mode in it then isn't listed.", "local_modes": [{"r²SCAN_wavenumber_cm⁻¹": 932, "degeneracy": 1, "lies": "19% above the host's phonon bands", "shares_of_its_kinetic_energy": {"N#1": 0.65, "O#2": 0.2, "O#3": 0.14}, "moves_for_a_longest_of_1": {"N#1": "0.90 -0.22 -0.38", "O#2": "-0.28 -0.03 0.43", "O#3": "-0.43 -0.09 -0.06"}, "changes_of_bonds_with_those_moves": {"N#1–O#2": 1.09, "N#1–O#3": 1.01, "N#1–Sc#4": 0.66, "N#1–Hf#5": -0.85}, "isotopes_in_r²SCAN": [{"change": "¹⁵N in place of ¹⁴N at N#1", "wavenumber_cm⁻¹": 912, "shift_cm⁻¹": -20.0}], "by_method_cm⁻¹": {"r²SCAN": 932, "HSE06": 991, "PBEsol": 934, "RPBE": 909}, "methods'_range_as_%_of_their_mean": 8.7}], "light_atoms_in_r²SCAN": [{"atom": "N#1", "neighbours_Å": {"O#2": 1.461, "O#3": 1.467, "Sc#4": 2.079, "Hf#5": 2.271}, "principal_axes": [{"axis": "-0.89 0.34 0.31", "force_constant_eV/Å²": 32.1, "own_wavenumber_cm⁻¹": 790, "quartiles_cm⁻¹": [590, 930, 930]}, {"axis": "-0.31 0.04 -0.95", "force_constant_eV/Å²": 16.3, "own_wavenumber_cm⁻¹": 563, "quartiles_cm⁻¹": [300, 640, 720]}, {"axis": "0.33 0.94 -0.07", "force_constant_eV/Å²": 15.0, "own_wavenumber_cm⁻¹": 539, "quartiles_cm⁻¹": [350, 590, 630]}]}], "bonds_by_method_Å": {"mean from N#1 to O#2 and O#3": {"r²SCAN": 1.464, "HSE06": 1.441, "PBEsol": 1.453, "RPBE": 1.472}}, "host_crystal": {"primitive_cell_Å": ["0.0000 5.0511 0.0000", "-0.0077 0.0000 5.0781", "5.2654 0.0000 -0.0080"], "supercell_matrices": {"96 sites": [[0, 0, 2], [1, 2, 0], [-2, 0, 1]]}}, "run_times": ["r²SCAN relaxation, force constants and local modes, in VASP, in the small cell (96 atoms): 2,993 s on 16 vCPUs (AMD EPYC).", "HSE06 relaxation and displacements, in VASP, in the small cell (96 atoms): 7,989 s on 32 vCPUs (AMD EPYC).", "PBEsol relaxation and displacements, in VASP, in the small cell (96 atoms): 1,022 s on 16 vCPUs (Intel Xeon).", "RPBE relaxation and displacements, in VASP, in the small cell (96 atoms): 1,230 s on 16 vCPUs (Intel Xeon).", "r²SCAN single point at another spin, in VASP, in the small cell (96 atoms): 351 s on 16 vCPUs (Intel Xeon)."]}